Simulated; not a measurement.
{"property": "nucleation of a metal on a surface: a small cluster, flat against heaped", "metal": "Ni", "atoms": 5, "substrate": "α-cristobalite SiO₂(101) with 2.4 OSiMe₃ and 2.4 OH per nm²", "series": ["Ni clusters on α-cristobalite SiO₂(101) with 2.4 OSiMe₃ and 2.4 OH per nm², by the number of atoms", "Clusters of 5 atoms on α-cristobalite SiO₂(101) with 2.4 OSiMe₃ and 2.4 OH per nm², by the metal", "Clusters of 5 Ni atoms, by the substrate"], "slab": "The slab was cut from the bulk crystal, with two sheets of tetrahedra. Its lowest layers are held at the bulk's places, and their cut bonds are capped with H. Its top was annealed with the learned potential PET-MAD-S 1.6, and r²SCAN+rVV10 then chose among several forms. SiMe₃ took the place of H in half of the silanols. Its cell has 160 atoms. The groups are crowded, and this is one of several ways to place them.", "method": "Plane-wave PAW DFT, with a dipole correction, a 2×2 k-mesh and 0.03 eV of Gaussian smearing, from which the energies are extrapolated to none. r²SCAN+rVV10 (cutoff 570 eV) chose the structures. PBEsol (510 eV) and rev-vdW-DF2 (510 eV) relaxed those again wherever they give a value, with no wider search. All are on r²SCAN+rVV10's lattice. In the DFT code each final energy had a search for lower electronic states with collinear spins, which doesn't try every magnetic order. There is no spin–orbit, zero-point or thermal term, and no vibrations were calculated. The free atom is in each method's lowest state, which needn't be the real atom's.", "search": "The learned potentials PET-MAD-S v1.6.0 and PET-OMat-S v1.0.0 (with D3) and a third one relaxed 622 random, grown and altered starts, some of them as deep as the lone adatom, and any that split or came within 4.3 Å of its periodic image was dropped. r²SCAN+rVV10 at 450 eV on a 1×1 k-mesh shifted off Γ began to relax 36 of their low structures, and went on with 8, of which 5 had the full settings. A potential also chose some of the relaxations' steps, but every structure here ends on DFT's own forces (at most 0.06 eV/Å, or 0.08 in the other relaxed methods).", "definitions": "A cluster is heaped if an atom sits on top of others, or stands over 1.2 Å above one and clearly further from the slab, so an upright one counts. Any other is called flat, and can be tilted, puckered or even three-dimensional. Either may be a saddle. One under which a bond of the slab has parted counts apart, as reacted. Reactions, alloying and defects weren't searched for. But for their difference, the energies are of the lower of flat and heaped, and a positive binding is a gain.", "known_errors": "This method missed our own marks against measurements. In r²SCAN+rVV10, dimers' binding on metals had a median error of 47% (0.09 eV; always guessing the measured median gives 34%), too strong in 6 of 14, with the right sign in 10 of 11 changes over 0.1 eV. Lone atoms' binding, nearly all on metals, had a median error of 26% (0.53 eV; always guessing the measured median gives 15%), too strong in 21 of 26, with the right sign in 48 of 62 changes over 0.1 eV. Whether the flat cluster of six is the lower gave the observed wetting in 50 of 59 pairs, and wrongly said 'wets' in 9 and 'does not wet' in 0, while guessing that metals alone are wetted gets 50. No nitride, silica or passivated face was among these. A search of twice the effort from another seed, on 25 random pairs of this sort, ended over 0.1 eV lower for 8 of 129 structures and as much higher for 1 (by at most 1.2 eV, or 11% of that one's binding against free atoms). It found 6 forms that the first hadn't, and missed 3. With a denser mesh (and a metal one layer thicker) or a wider sheet, the binding per atom of 12 clusters of four against free atoms moved by at most 0.09 eV (2%). Heaped less flat moved by at most 0.11 eV (10% of its mean size), but for one case whose new search missed the lowest heap, by 2.0 eV.", "doubts": ["Some of these results are doubtful; see the notes after them."], "note": "Its flat form's atoms differ in height by 1.5 Å, so that form isn't a level layer.", "energies_eV": {"heaped less flat, for the whole cluster (positive if flat is lower)": {"r²SCAN+rVV10": -1.23, "PBEsol": -0.47, "rev-vdW-DF2": -0.87}, "binding per atom, against lone adatoms": {"r²SCAN+rVV10": 1.1, "PBEsol": 0.78, "rev-vdW-DF2": 0.95}, "binding of the last atom, against a lone adatom": {"r²SCAN+rVV10": 1.47, "PBEsol": 1.17, "rev-vdW-DF2": 1.33}, "energy per atom over the bulk metal": {"r²SCAN+rVV10": 2.21, "PBEsol": 2.27, "rev-vdW-DF2": 2.15}, "binding per atom, against free atoms": {"r²SCAN+rVV10": 2.64, "PBEsol": 3.19, "rev-vdW-DF2": 2.73}, "binding against two clusters, of 3 and 2 atoms": {"r²SCAN+rVV10": 2.37, "PBEsol": 2.73, "rev-vdW-DF2": 2.4}}, "agreement_on_the_sign": {"heaped less flat, for the whole cluster (positive if flat is lower)": "all 3 methods agree", "binding per atom, against lone adatoms": "all 3 methods agree"}, "reacted_over_the_lowest_intact_in_r²SCAN+rVV10_eV": -1.02, "structures_in_r²SCAN+rVV10": {"surface_cell_ang": [[12.86, 0.0], [-2.05, 12.69]], "flat": {"shape": "three-dimensional", "raised_atoms": 0, "distances_between_neighbours_ang": [2.22, 2.24, 2.25, 2.26, 2.32, 2.36, 2.67], "each_atom's_nearest_in_the_slab_ang": ["H 1.56, O 1.91, C 1.99", "H 1.79, H 1.88, C 2.14", "H 1.88, H 1.88, H 2.07, C 2.24", "H 1.78, H 1.90, C 2.24", "O 2.03, H 2.09"], "heights_over_the_clean_slab's_highest_atom_but_H_ang": [-2.14, -1.06, -0.87, -0.63, -2.09], "largest_move_of_a_slab_atom_but_H_ang": 0.94, "bader_charge_e": 0.42, "atoms'_Hirshfeld_moments_muB": [0.0, 0.6, 0.3, 0.6, 0.6], "moment_of_the_cell_muB": 2.0, "highest_filled_and_lowest_empty_level_on_the_mesh_from_the_vacuum_eV": [-2.87, -2.02], "binding_within_the_cluster_lifted_off_and_frozen_eV": 9.73, "binding_of_that_frozen_cluster_to_the_slab_eV": 2.23, "distance_to_its_periodic_image_ang": 9.3, "atoms_from_its_middle_ang": ["Ni 2.16 -0.83 -0.78", "Ni 0.16 -1.47 0.30", "Ni 0.49 0.82 0.49", "Ni -1.55 -0.09 0.73", "Ni -1.25 1.57 -0.73"], "nearest_slab_atoms_ang": ["H 2.64 -2.03 0.10", "H -2.27 -1.69 0.41", "H -0.28 -2.93 -0.63", "H -0.11 -3.09 1.22", "H 1.88 1.90 -0.17", "H 2.03 1.16 1.52", "H -3.19 -0.58 1.57", "O 1.15 0.07 -2.12", "C 3.53 -1.38 0.55", "O -2.39 2.84 -1.84", "H 0.36 0.52 -1.55", "C 0.03 -3.60 0.23", "C -3.19 -1.58 1.06", "C 2.58 1.63 0.66", "Si 3.94 0.43 0.17", "H 1.08 -3.86 0.09", "H 3.96 -2.44 -1.81", "H -2.73 3.64 -1.41", "H 3.29 -1.43 1.62", "H 4.39 -2.02 0.36", "O 4.59 0.69 -1.34", "H -3.09 -2.33 1.85", "O -1.83 1.20 -3.66", "H 1.11 3.43 1.87", "Si 1.03 -0.59 -3.61", "O 1.93 -1.92 -3.64", "H 2.97 2.57 1.07", "H -0.42 3.97 1.22", "Si -2.68 2.54 -3.44", "H -4.22 0.37 -1.19", "O 1.02 3.95 -1.36"]}, "heaped": {"shape": "three-dimensional", "raised_atoms": 2, "distances_between_neighbours_ang": [2.2, 2.29, 2.29, 2.29, 2.31, 2.33, 2.34, 2.35, 2.36], "each_atom's_nearest_in_the_slab_ang": ["O 2.02", "H 1.82, H 1.96, H 2.09, C 2.26", "H 1.82, H 1.88, C 2.21", "H 1.93, H 1.93, C 2.32", "H 2.82, H 3.12"], "heights_over_the_clean_slab's_highest_atom_but_H_ang": [-2.0, -1.07, -0.37, 0.17, 1.18], "largest_move_of_a_slab_atom_but_H_ang": 0.6, "bader_charge_e": 0.2, "atoms'_Hirshfeld_moments_muB": [0.8, 0.7, 0.5, 0.7, 1.3], "moment_of_the_cell_muB": 4.0, "highest_filled_and_lowest_empty_level_on_the_mesh_from_the_vacuum_eV": [-3.35, -2.48], "binding_within_the_cluster_lifted_off_and_frozen_eV": 10.65, "binding_of_that_frozen_cluster_to_the_slab_eV": 2.54, "distance_to_its_periodic_image_ang": 10.9, "atoms_from_its_middle_ang": ["Ni -0.85 0.71 -1.58", "Ni 1.13 -0.18 -0.65", "Ni -0.92 -0.92 0.05", "Ni -0.11 1.15 0.59", "Ni 0.76 -0.75 1.60"], "nearest_slab_atoms_ang": ["H -1.41 -2.47 -0.76", "H 2.76 0.36 -0.05", "H -2.31 -1.95 0.80", "H 1.48 2.20 0.89", "H -0.02 3.05 0.24", "H 2.60 0.19 -1.89", "O -1.88 1.81 -2.92", "H 0.70 -0.87 -2.58", "C -2.21 -2.73 -0.01", "C 3.28 0.36 -1.05", "C 1.05 3.17 0.55", "O 1.42 -1.50 -2.88", "H -2.17 2.70 -2.68", "H -1.89 -3.64 0.50", "H -3.43 -0.70 -2.04", "O -1.17 -0.11 -4.48", "H 3.67 1.37 -1.19", "H 1.07 3.84 1.41", "Si -1.99 1.27 -4.48", "H 3.19 -2.57 0.13", "O 1.71 2.83 -2.21", "H -4.22 -0.41 -0.51"]}, "reacted": {"shape": "planar", "distances_between_neighbours_ang": [2.33, 2.37, 2.38, 2.39, 2.43, 2.44, 2.48], "each_atom's_nearest_in_the_slab_ang": ["H 1.66, C 1.91", "H 1.55, H 1.61, C 2.29", "H 1.57, H 1.59, C 2.41", "H 1.68, O 1.99, O 2.05", "C 1.82, O 1.91"], "heights_over_the_clean_slab's_highest_atom_but_H_ang": [-2.03, -1.81, -1.33, -2.16, -2.11], "slab_bonds_parted": {"C–H": 2, "H–O": 1}, "largest_move_of_a_slab_atom_but_H_ang": 2.68, "bader_charge_e": 2.3, "atoms'_Hirshfeld_moments_muB": [1.0, -0.4, -0.6, 1.1, 0.6], "moment_of_the_cell_muB": 2.0, "highest_filled_and_lowest_empty_level_on_the_mesh_from_the_vacuum_eV": [-3.72, -2.86], "distance_to_its_periodic_image_ang": 8.4, "atoms_from_its_middle_ang": ["Ni -2.10 1.43 -0.14", "Ni -1.48 -0.85 0.08", "Ni 0.85 -1.39 0.55", "Ni 2.53 -0.01 -0.27", "Ni 0.20 0.82 -0.22"], "nearest_slab_atoms_ang": ["H -0.25 -1.53 -0.56", "H 2.39 -1.20 0.90", "H -2.81 0.02 0.36", "C -0.63 1.90 0.99", "H -2.06 -2.28 1.11", "O 1.25 0.36 -1.75", "H -2.00 -2.56 -0.71", "H 1.05 -3.29 0.02", "H 0.53 -3.00 1.73", "O 4.17 1.09 -0.82", "O -3.12 3.00 -1.31", "C -2.19 -3.02 0.28", "C 0.64 -3.76 0.93", "H -0.82 1.65 2.04", "H 2.89 1.39 1.90", "H 3.44 -2.49 -1.19", "O -2.29 1.28 -2.93", "H -3.41 3.85 -0.98", "Si -0.05 3.62 0.66", "O 0.61 3.72 -0.88", "H 5.29 -1.18 -0.55", "H -3.23 -3.31 0.29", "C 3.97 1.52 1.98", "O -3.22 -1.17 -2.46", "H 4.76 -1.73 1.03", "Si 4.73 2.15 0.41", "Si 0.81 -0.43 -3.06", "Si 4.46 1.28 -2.43", "Si -3.14 2.64 -2.92", "H 1.40 -4.46 1.28", "H 4.39 0.56 2.29", "H -4.25 -1.33 1.90"]}}, "lone_adatom": {"binding_against_the_free_atom_eV": {"r²SCAN+rVV10": 1.54, "PBEsol": 2.41, "rev-vdW-DF2": 1.78}, "in_r²SCAN+rVV10": {"each_atom's_nearest_in_the_slab_ang": ["H 1.62, O 1.91, C 1.95"], "heights_over_the_clean_slab's_highest_atom_but_H_ang": [-2.12], "largest_move_of_a_slab_atom_but_H_ang": 0.3, "bader_charge_e": 0.13, "atoms'_Hirshfeld_moments_muB": [0.0], "moment_of_the_cell_muB": 0.0, "highest_filled_and_lowest_empty_level_on_the_mesh_from_the_vacuum_eV": [-3.55, -1.15]}}, "free_atom's_unpaired_electrons": {"r²SCAN+rVV10": 2.0, "PBEsol": 2.0, "rev-vdW-DF2": 2.0, "HSE06+D3(BJ)": 2.0}, "bulk_metal_cohesive_energy_eV": {"r²SCAN+rVV10": 4.85, "PBEsol": 5.46, "rev-vdW-DF2": 4.88}, "clean_slab_in_r²SCAN+rVV10": {"band_edges_from_the_vacuum_on_a_2x2_mesh_through_Gamma_eV": [-6.86, -0.93]}, "other_runs": "Those of the lone adatom, the clean slab and the other references are in this pair's record of two atoms, and each smaller cluster's in its own.", "notes_on_the_results": {"doubts": ["The lone adatom lies 2.1 Å below the slab's highest atom but H, and so in the surface or a hollow of it.", "Under the flat cluster of 4, a slab atom over 4.5 Å away moved by 1.3 Å, so its energy may include a change of the surface itself.", "An atom of the flat cluster of 4 lies 2.1 Å below the slab's highest atom but H, and so in the surface or a hollow of it.", "Under the heaped cluster of 4, a slab atom over 4.5 Å away moved by 0.7 Å, so its energy may include a change of the surface itself.", "An atom of the heaped cluster of 4 lies 2.0 Å below the slab's highest atom but H, and so in the surface or a hollow of it.", "Under the flat cluster, a slab atom over 4.5 Å away moved by 0.9 Å, so its energy may include a change of the surface itself.", "An atom of the flat cluster lies 2.1 Å below the slab's highest atom but H, and so in the surface or a hollow of it.", "Under the heaped cluster, a slab atom over 4.5 Å away moved by 0.5 Å, so its energy may include a change of the surface itself.", "An atom of the heaped cluster lies 2.0 Å below the slab's highest atom but H, and so in the surface or a hollow of it.", "In r²SCAN+rVV10 the lone adatom has sunk into the surface, while 3 of the 5 atoms of the cluster that the energies use lie over 1.5 Å higher. So its bindings against lone adatoms include the cost of bringing those up, and don't say how atoms bind when they meet on top of the surface.", "With 1, 2, 3, 4 and 5 Ni a reacted structure lies lower in r²SCAN+rVV10, so the intact ones that the energies use are only metastable.", "The program questioned the state or energy of the lone adatom in HSE06+D3(BJ) (dispersion_reference_change), the flat cluster of 4 in HSE06+D3(BJ) (dispersion_reference_change), the heaped cluster of 4 in HSE06+D3(BJ) (dispersion_reference_change) and the free atom in rev-vdW-DF2 (unconfirmed_state)."]}, "run_times": ["relaxations with a learned potential, and not DFT, 4 runs (165 atoms): 1 to 37 s each on one shared H100.", "search for a cluster's structures on the learned potential PET-MAD-S v1.6.0 (165 atoms): 2,288 s on 8 vCPUs (AMD EPYC).", "search for a cluster's structures on the learned potential PET-OMat-S v1.0.0 (165 atoms): 3,782 s on 8 vCPUs (AMD EPYC).", "r²SCAN+rVV10 points of a first look at a cluster (first steps chosen on PET-MAD-S v1.6.0, corrected to them), in the DFT code, 18 runs (165 atoms): 22 to 44 s each on one H100.", "r²SCAN+rVV10 points of a first look at a cluster (first steps chosen on PET-OMat-S v1.0.0, corrected to them), in the DFT code, 13 runs (165 atoms): 22 to 51 s each on one H100.", "r²SCAN+rVV10 points of a first look at a cluster, in the DFT code, 5 runs (165 atoms): 14 to 21 s each on one H100.", "r²SCAN+rVV10 points that relax a cluster (first steps chosen on PET-MAD-S v1.6.0, corrected to them), in the DFT code, 5 runs (165 atoms): 25 to 127 s each on one H100.", "r²SCAN+rVV10 points that relax a cluster, in the DFT code, 2 runs (165 atoms): 15 to 16 s each on one H100.", "r²SCAN+rVV10 points that relax a cluster, with the search for lower states (first steps chosen on PET-MAD-S v1.6.0, corrected to them), in the DFT code, 4 runs (165 atoms): 43 to 138 s each on one H100.", "r²SCAN+rVV10 points that relax a cluster, with the search for lower states, in the DFT code (165 atoms): 65 s on one H100.", "search for a cluster's structures at the lone adatom's depth, on the learned potential PET-MAD-S v1.6.0, 3 runs (165 atoms): 670 to 872 s each on 16 vCPUs (AMD EPYC).", "search for a cluster's structures at the lone adatom's depth, on the learned potential PET-OMat-S v1.0.0, 3 runs (165 atoms): 579 to 1,001 s each on 16 vCPUs (AMD EPYC).", "r²SCAN+rVV10 points that relax a cluster (first steps chosen on PET-OMat-S v1.0.0, corrected to them), in the DFT code (165 atoms): 70 s on one H100.", "PBEsol points that relax a cluster, with the search for lower states (first steps chosen on PET-MAD-S v1.6.0, corrected to them), in the DFT code (165 atoms): 59 s on one H100.", "rev-vdW-DF2 points that relax a cluster, with the search for lower states (first steps chosen on PET-MAD-S v1.6.0, corrected to them), in the DFT code (165 atoms): 67 s on one H100.", "r²SCAN+rVV10 single points of a cluster lifted off its slab, with the search for lower states, in the DFT code, 2 runs (5 atoms): 32 to 37 s each on one H100.", "PBEsol points that relax a cluster, with the search for lower states, in the DFT code (165 atoms): 55 s on one H100.", "rev-vdW-DF2 points that relax a cluster, with the search for lower states, in the DFT code (165 atoms): 52 s on one H100."]}